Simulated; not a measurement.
{"series": "Adsorption of the compounds SiX4 on amorphous Al₂O₃ with 7.2 F per nm², beyond DFT", "what_changes": "the ligands", "about": "These values are gathered from the members' own records, and the series may have further members that aren't given here. A pair of members is compared in the methods that have both. The methods disagree on it if two put it in opposite orders, each by more than any stated margin, and it's otherwise too close to tell if one is within that margin. Signs are counted likewise. A percentage is null where the mean size is within the margin. Agreement between methods doesn't show that they're right.", "quantities": [{"quantity": "adsorption energy, in eV", "methods_and_checks": ["Plane-wave PAW DFT, with one adsorbate in a periodic slab's cell. A learned potential proposed the poses, r²SCAN+rVV10 relaxed the best, and the other functionals took its lowest structure, which they relaxed again on metals and left as it was elsewhere, so another form may be lower in them. Each value is for the lowest structure found in which the adsorbate stays whole, counted from the clean slab and the free adsorbate, and is negative for binding. A member that reacted in every start, or in effect in its lowest structure, is missing. Reactions weren't searched for and no barrier was calculated, so a member with no remark on a lower product may be only metastable too. Members can also differ in their cell, as each one's coverage shows, and unlike surfaces in their slab's thickness and in how fully they're ended. The methods beyond DFT are single points on r²SCAN+rVV10's structures. The RPA takes the whole slab and PBEsol's orbitals, and rSE adds renormalised single excitations. A CCSD(T)-corrected value is RPA+rSE's on the slab, or failing that r²SCAN+rVV10's, plus CCSD(T)'s difference from it on a capped cluster."], "members": [{"member": "SiH4", "note": "0.9 per nm²; H partly bonded to the surface's Al at 1.98 Å; counted from a metastable form of the clean slab; in r²SCAN+rVV10 its class is unchecked against measurements; in RPA+rSE its class is unchecked against measurements", "RPA+rSE": -0.43, "RPA": -0.31, "r²SCAN+rVV10": -0.45, "rev-vdW-DF2": -0.4, "RPBE-D3": -0.39, "HSE06-D3": -0.52, "ωB97M-V": -0.46}, {"member": "SiCl4", "note": "0.9 per nm²; Cl partly bonded to the surface's Al at 2.72 Å; counted from a metastable form of the clean slab; in r²SCAN+rVV10 its class is unchecked against measurements; in RPA+rSE its class is unchecked against measurements", "RPA+rSE": -0.55, "RPA": -0.41, "r²SCAN+rVV10": -0.61, "rev-vdW-DF2": -0.52, "RPBE-D3": -0.53, "HSE06-D3": -0.74, "ωB97M-V": -0.66}], "agreement": {"margin": 0.05, "all methods": {"on_each_member's_sign": {"agree": 2, "disagree": 0}, "on_each_pair's_order": {"agree": 1, "disagree": 0}}, "RPA against RPA+rSE": {"on_each_member's_sign": {"agree": 2, "disagree": 0}, "on_each_pair's_order": {"agree": 1, "disagree": 0}, "mean_difference": 0.13, "mean_absolute_difference_as_percent_of_the_mean_size": 26.5, "mean_absolute_difference_in_changes_between_members_as_percent_of_their_mean_size": 16.7}, "r²SCAN+rVV10 against RPA+rSE": {"on_each_member's_sign": {"agree": 2, "disagree": 0}, "on_each_pair's_order": {"agree": 1, "disagree": 0}, "mean_difference": -0.04, "mean_absolute_difference_as_percent_of_the_mean_size": 8.2, "mean_absolute_difference_in_changes_between_members_as_percent_of_their_mean_size": 33.3}, "rev-vdW-DF2 against RPA+rSE": {"on_each_member's_sign": {"agree": 2, "disagree": 0}, "on_each_pair's_order": {"agree": 1, "disagree": 0}, "mean_difference": 0.03, "mean_absolute_difference_as_percent_of_the_mean_size": 6.1, "mean_absolute_difference_in_changes_between_members_as_percent_of_their_mean_size": 0.0}, "RPBE-D3 against RPA+rSE": {"on_each_member's_sign": {"agree": 2, "disagree": 0}, "on_each_pair's_order": {"agree": 1, "disagree": 0}, "mean_difference": 0.03, "mean_absolute_difference_as_percent_of_the_mean_size": 6.1, "mean_absolute_difference_in_changes_between_members_as_percent_of_their_mean_size": 16.7}, "HSE06-D3 against RPA+rSE": {"on_each_member's_sign": {"agree": 2, "disagree": 0}, "on_each_pair's_order": {"agree": 1, "disagree": 0}, "mean_difference": -0.14, "mean_absolute_difference_as_percent_of_the_mean_size": 28.6, "mean_absolute_difference_in_changes_between_members_as_percent_of_their_mean_size": 83.3}, "ωB97M-V against RPA+rSE": {"on_each_member's_sign": {"agree": 2, "disagree": 0}, "on_each_pair's_order": {"agree": 1, "disagree": 0}, "mean_difference": -0.07, "mean_absolute_difference_as_percent_of_the_mean_size": 14.3, "mean_absolute_difference_in_changes_between_members_as_percent_of_their_mean_size": 66.7}}}]}